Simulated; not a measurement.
{"formula": "BaSrSiO4", "space_group": "P2_12_12_1", "property": "elastic stiffness", "method": {"name": "r²SCAN, from the stresses under strains of about 1% with the atoms relaxed, at 0 K", "program": "dft", "known_error": "In our tests of r²SCAN on semiconductors and insulators without moments, the bulk modulus was typically 6% from the measured one (167 crystals), and the shear modulus 4%, mostly too high (57)."}, "notes": ["The constants are the independent ones, in Voigt's notation, with x along a and y in the plane of a and b.", "The first three moduli are a polycrystal's, as Hill's means of Reuss's and Voigt's bounds, and they give the sound speeds and the Debye temperature. The hydrostatic bulk modulus is a single crystal's, in the limit of zero pressure. The minimum conductivity is Cahill's estimate of what vibrations alone would carry in the same solid fully disordered, at high temperature, and isn't the crystal's.", "An elastically stable crystal can still have unstable vibrations.", "The remaining notes are on the crystal's structure and ground state.", "The gap in r²SCAN is typically 20 to 30% too narrow, by our tests."], "structure": {"cell": {"a": 5.754, "b": 7.335, "c": 9.818}, "sites": [["Ba", "4a", 0.0119, 0.0877, 0.4147], ["Sr", "4a", 0.0152, 0.2508, 0.8031], ["Si", "4a", 0.0152, 0.5261, 0.419], ["O", "4a", 0.0072, 0.4335, 0.5717], ["O", "4a", 0.0622, 0.7434, 0.4304], ["O", "4a", 0.228, 0.9759, 0.1593], ["O", "4a", 0.2345, 0.4371, 0.3357]], "relaxed_in": "r²SCAN", "starting_structure": "a guess, made by putting other elements into another crystal's structure, and relaxing or resizing it with learned potentials"}, "values": {"bulk_modulus_GPa": 87.3, "shear_modulus_GPa": 49.5, "young_modulus_GPa": 125, "poisson_ratio": 0.26, "elastically_stable": true, "elastic_constants_GPa": {"C11": 145, "C12": 47.0, "C13": 51.4, "C22": 190, "C23": 49.8, "C33": 158, "C44": 43.3, "C55": 48.2, "C66": 44.1}, "density_g_per_cm3": 5.08, "hydrostatic_bulk_modulus_GPa": 86.8, "bulk_modulus_bounds_GPa": [86.8, 87.8], "shear_modulus_bounds_GPa": [48.9, 50.1], "universal_anisotropy_index": 0.13, "bulk_over_shear_modulus": 1.76, "young_moduli_along_x_y_z_GPa": [122, 167, 134], "linear_compressibilities_along_x_y_z_per_TPa": [4.53, 3.12, 3.86], "longitudinal_sound_speed_km_per_s": 5.49, "transverse_sound_speed_km_per_s": 3.12, "mean_sound_speed_km_per_s": 3.47, "debye_temperature_K": 421, "minimum_lattice_thermal_conductivity_W_per_m_K": 1.1}, "ground_state": {"method": "r²SCAN", "program": "dft", "energy_above_hull_meV_per_atom": 0, "magnetic_order": "none"}, "run_times": {"this_property": ["r²SCAN relaxation in a fixed cell for the elastic constants, 7 runs (28 atoms, 48 k-points): from 16 s (2 steps) to 38 s (5 steps) on 16 vCPUs (AMD EPYC), summing to 3.7 min."]}}